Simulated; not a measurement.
{"property": "segregation of a dopant, solute or vacancy to a planar fault", "host": "Al3Sc", "host_structure": "L1₂", "fault": "antiphase boundary on (1 1 1), with a shift of 1/2[1 -1 0]", "guest": "Mn on a site of Sc", "series": ["Guests on sites of Sc at the antiphase boundary on (1 1 1), with a shift of 1/2[1 -1 0] in L1₂ Al3Sc"], "definition": "A segregation energy is that of the cell with the guest at a site, less that with it at the reference, 10.6 Å from the fault's middle. A negative one means that the fault binds the guest.", "method": "r²SCAN, with plane waves and PAW, in a fixed periodic cell of 120 sites, in which the faults lie 24 Å apart and the guest 10.0 Å from its images. The learned potential PET-MAD, which knows no charge, relaxed 15 starts, with the guest or its neighbours pushed off each site. r²SCAN relaxed every atom, from each ideal site, keeping each start's symmetry. The plane waves faded out smoothly about a cutoff of 480 eV, with Gaussian smearing of 0.2 eV, and energies are taken to zero width. It was relaxed on 3×3×1 k-points, and its energy is on 7×7×2. The DFT code's search for lower electronic states ran on each final structure, on the coarser mesh, and included magnetic ones. PBEsol and RPBE repeated the main sites as single points on r²SCAN's structures, at 360 and 360 eV. The structures were scaled by 0.996 for PBEsol and 1.013 for RPBE, which brings the pure host to that functional's own volume. There is no spin–orbit coupling, and no vibration or temperature. Neighbours are listed out to 3.53 Å, or to 1.22 times the nearest one's distance if that is more.", "known_errors": "These segregation energies haven't been checked against measurements. Wider or longer cells, or denser k-meshes, moved the energies of ten substitutional solutes in nonmagnetic elemental metals by 0.005 eV (5%) on average, and at most by 0.02. Larger cells weren't tried in compounds. A search with three times the starts and no symmetry changed one of 13 cases drawn at random, none of them an interstitial, by over 0.01 eV. That was Ni in TiN, by 0.06, which can leave its site in several directions. A metal's expansion is an estimate, corrected by the finer mesh's stress and a guessed stiffness, and can differ by 0.05 Å from its relaxed structure's.", "doubts": ["Some of these results are doubtful; see the notes after them."], "segregation_energy_on_the_site_nearest_the_fault's_middle_eV": {"r2SCAN": -0.527, "PBEsol": -0.534, "RPBE": -0.45}, "agreement": "The methods agree on the sign. They span 0.084, or 17% of their mean size.", "sites": [{"height_ang": -1.25, "segregation_energy_eV": {"r2SCAN": -0.527, "PBEsol": -0.534, "RPBE": -0.45}, "r2SCAN": {"without_the_guest": {"neighbours_ang": "1 Al at 2.818, 2 Al at 2.831, 4 Al at 2.893, 2 Al at 2.902, 2 Al at 3.035, 1 Sc at 3.129", "bader_charge_e": 1.25}, "neighbours_ang": "1 Al at 2.704, 2 Al at 2.752, 2 Al at 2.824, 2 Al at 2.836, 2 Al at 2.856, 2 Al at 3.010, 1 Sc at 3.103", "move_off_the_site_ang": 0.04, "bader_charge_e": -0.1, "moment_muB": 3.44, "segregation_on_the_coarser_mesh_eV": -0.554}}, {"height_ang": -3.52, "segregation_energy_eV": {"r2SCAN": -0.061, "PBEsol": -0.058, "RPBE": -0.055}, "r2SCAN": {"without_the_guest": {"neighbours_ang": "6 Al at 2.890, 3 Al at 2.907, 1 Al at 2.928, 2 Al at 2.985", "bader_charge_e": 1.28}, "neighbours_ang": "1 Al at 2.823, 2 Al at 2.828, 6 Al at 2.834, 1 Al at 2.867, 2 Al at 2.952", "move_off_the_site_ang": 0.03, "bader_charge_e": 0.09, "moment_muB": 3.54, "segregation_on_the_coarser_mesh_eV": -0.064}}, {"height_ang": -5.89, "segregation_energy_eV": {"r2SCAN": 0.036}, "r2SCAN": {"without_the_guest": {"neighbours_ang": "1 Al at 2.880, 6 Al at 2.888, 2 Al at 2.891, 3 Al at 2.903", "bader_charge_e": 1.27}, "neighbours_ang": "1 Al at 2.803, 2 Al at 2.820, 2 Al at 2.830, 2 Al at 2.837, 4 Al at 2.848, 1 Al at 2.858", "move_off_the_site_ang": 0.02, "bader_charge_e": 0.09, "moment_muB": 3.52, "segregation_on_the_coarser_mesh_eV": 0.032}}, {"height_ang": -8.27, "segregation_energy_eV": {"r2SCAN": -0.072}, "r2SCAN": {"without_the_guest": {"neighbours_ang": "3 Al at 2.883, 6 Al at 2.890, 3 Al at 2.900", "bader_charge_e": 1.26}, "neighbours_ang": "2 Al at 2.820, 4 Al at 2.831, 2 Al at 2.836, 4 Al at 2.842", "move_off_the_site_ang": 0.01, "bader_charge_e": 0.05, "moment_muB": 3.47, "segregation_on_the_coarser_mesh_eV": -0.064}}, {"height_ang": -10.63, "role": "the reference", "stands_at_eV": 0.0, "r2SCAN": {"without_the_guest": {"neighbours_ang": "9 Al at 2.890, 3 Al at 2.895", "bader_charge_e": 1.26}, "neighbours_ang": "3 Al at 2.832, 9 Al at 2.838", "move_off_the_site_ang": 0.0, "bader_charge_e": 0.08, "moment_muB": 3.49}}], "change_in_the_fault's_energy_for_each_percent_of_those_sites_mJ_per_m2": {"about": "It's an estimate for dilute guests spread at random, with no segregation. One part sums the energies on the 6 atomic planes of Sc nearest the fault, and is uncertain by about 2.4, from the reference alone. The other is from the fault's own stress, as each per cent changes the lattice by −0.031%, taken as alike along all axes.", "r2SCAN": -6.0, "its_parts": {"from_the_sites": -6.1, "from_the_lattice": 0.1}}, "relaxation_volume_at_the_reference_from_the_cell's_pressure_r2SCAN_ang3": -6.4, "clean_fault_r2SCAN": {"energy_mJ_per_m2": 603, "expansion_along_the_normal_ang": 0.19, "volume_for_each_site_ang3": 17.22}, "perfect_crystal_r2SCAN": {"space_group": "Pm-3m (221)", "unstrained_cell_to_which_the_indices_refer": {"a_ang": 4.087, "b_ang": 4.087, "c_ang": 4.087, "alpha": 90.0, "beta": 90.0, "gamma": 90.0}, "bulk_modulus_at_fixed_shape_and_sites_GPa": 94}, "structures_r2SCAN": {"about": "The atoms are those nearest the guest, in Å from it, with z along the fault's normal.", "cell_ang": [[8.669, -5.005, 0.0], [0.0, 10.01, 0.0], [-1.324, -0.765, 23.814]], "at_a_height_of_-1.25_ang": ["Mn 0.000 0.000 0.000", "Al 1.390 0.802 -2.177", "Al -1.468 0.793 -2.189", "Al -0.047 -1.667 -2.189", "Al 1.382 -2.456 0.178", "Al -1.436 2.425 0.178", "Al 2.828 -0.009 0.209", "Al 1.406 2.454 0.209", "Al -1.434 -2.461 0.206", "Al -2.848 -0.012 0.206", "Al 1.482 -0.792 2.498", "Al 0.056 1.680 2.498", "Sc -1.366 -0.789 2.672", "Sc 2.870 -1.710 -2.248", "Sc -0.046 3.340 -2.248", "Sc -2.960 -1.709 -2.253", "Al 0.069 -3.316 2.566", "Al -2.837 1.718 2.566", "Al 2.954 1.705 2.555", "Al 1.392 -0.859 -4.595", "Al -0.048 1.635 -4.595", "Al 4.269 0.803 -2.234", "Al 2.830 3.295 -2.234", "Al -1.479 -0.854 -4.593", "Al -2.924 3.290 -2.235", "Al 1.387 -4.177 -2.235", "Al 4.302 2.484 0.163", "Al 4.317 -2.512 0.216", "Al -0.017 4.994 0.216", "Al -2.826 -3.297 2.510"], "at_the_reference": ["Mn 0.000 0.000 0.000", "Al 0.000 -1.638 -2.310", "Al -1.418 0.819 -2.310", "Al 1.419 0.819 -2.311", "Al 1.419 -2.457 0.005", "Al -1.419 2.457 0.005", "Al 1.419 2.457 0.004", "Al 2.838 0.000 0.004", "Al 1.414 -0.818 2.321", "Al -0.002 1.633 2.321", "Al -1.419 -2.458 0.005", "Al -2.838 0.000 0.005", "Al -1.419 -0.819 2.318", "Sc 2.910 1.680 2.357", "Sc -2.912 -1.681 -2.359", "Sc 2.912 -1.680 -2.358", "Sc 0.001 3.362 -2.358", "Sc -0.003 -3.364 2.357", "Sc -2.915 1.679 2.357", "Al 4.324 0.831 -2.348", "Al 2.881 3.329 -2.348", "Al 1.444 -4.158 -2.347", "Al -2.880 3.329 -2.347", "Al -1.445 -0.834 -4.705", "Al -1.446 0.834 4.707", "Al 0.000 -1.669 4.707", "Al 1.450 -0.834 -4.709", "Al 0.003 1.673 -4.709", "Al -1.449 4.160 2.361", "Al 2.878 -3.335 2.361"]}, "notes_on_the_results": {"doubts": ["The two farthest sites differ by 0.072 eV, or 14% of the largest energy near the fault, so the reference is that uncertain."]}, "run_times": ["r²SCAN relaxation of the perfect crystal, in the DFT code (4 atoms): 14 s on 8 vCPUs (AMD EPYC).", "a search of a boundary's structures on the learned potential PET-MAD (40 atoms): 36 s on 16 vCPUs (Intel Xeon).", "r²SCAN relaxation of a fault, with single points of it and of the perfect crystal, in the DFT code (40 atoms): 307 s on 16 vCPUs (AMD EPYC).", "a search of a guest's sites and forms on the learned potential PET-MAD (120 atoms): 60 s on 16 vCPUs (AMD EPYC).", "r²SCAN runs of the wide cell without a guest, in the DFT code, 2 runs (120 atoms): 135 to 313 s each on 16 vCPUs (AMD EPYC 9755, Intel Xeon).", "r²SCAN relaxation and single point of a guest at one site, in the DFT code, 5 runs (120 atoms): 463 to 3,068 s each on 16 vCPUs (AMD EPYC, AMD EPYC 9755, Intel Xeon, Intel Xeon 6975P-C).", "PBEsol search for the perfect crystal's volume, in the DFT code (4 atoms): 5 s on 8 vCPUs (AMD EPYC).", "PBEsol single points on r²SCAN's structures, in the DFT code, 3 runs (120 atoms): 186 to 456 s each on 16 vCPUs (AMD EPYC 9755, AMD EPYC 9R45, Intel Xeon Platinum 8488C).", "RPBE search for the perfect crystal's volume, in the DFT code (4 atoms): 6 s on 8 vCPUs (AMD EPYC).", "RPBE single points on r²SCAN's structures, in the DFT code, 3 runs (120 atoms): 373 to 679 s each on 16 vCPUs (AMD EPYC 9755, Intel Xeon, Intel Xeon 6975P-C)."]}